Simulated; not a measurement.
{"formula": "La2Si2O7", "space_group": "P1", "property": "surface energy and band edges", "of": {"face": "(0 1 1)", "terminations": ["O, with LaO at 0.17 Å beneath it as cut", "O, with O at 0.21 Å and La2O at 0.48 Å beneath it as cut"]}, "method": {"name": "r²SCAN on a slab", "program": "dft"}, "notes": ["The slab's two sides differ, so its energy and stress are their means, and any pair of numbers is in the order of the terminations.", "The slab is bare and stoichiometric. A learned potential (PET-OMat) chose its cut.", "The remaining notes are on the crystal's structure and ground state.", "The gap in r²SCAN is typically 20 to 30% too narrow, by our tests."], "caution": "Some of these results are doubtful; see the notes after them.", "values": {"mean_surface_energy_J_per_m2": null, "ionisation_energy_eV": null, "electron_affinity_eV": null}, "structure": {"cell": {"a": 6.768, "b": 6.952, "c": 6.988, "alpha": 63.68, "beta": 88.03, "gamma": 88.82}, "sites": [["La", "1a", 0, 0, 0], ["La", "1a", 0.0624, 0.5271, 0.481], ["La", "1a", 0.3081, 0.003, 0.4921], ["La", "1a", 0.5745, 0.4412, 0.8538], ["Si", "1a", 0.1111, 0.4818, 0.9661], ["Si", "1a", 0.4614, 0.8725, 0.0539], ["Si", "1a", 0.5766, 0.4371, 0.3561], ["Si", "1a", 0.8082, 0.0183, 0.497], ["O", "1a", 0.0267, 0.6077, 0.0987], ["O", "1a", 0.2397, 0.6227, 0.7421], ["O", "1a", 0.2565, 0.2794, 0.0967], ["O", "1a", 0.3138, 0.9631, 0.857], ["O", "1a", 0.3205, 0.8202, 0.2652], ["O", "1a", 0.3667, 0.3552, 0.4779], ["O", "1a", 0.5556, 0.6257, 0.107], ["O", "1a", 0.6385, 0.0407, 0.01], ["O", "1a", 0.6437, 0.8488, 0.6441], ["O", "1a", 0.6755, 0.2317, 0.3233], ["O", "1a", 0.7085, 0.5079, 0.4982], ["O", "1a", 0.9316, 0.3906, 0.874], ["O", "1a", 0.9541, 0.9165, 0.3747], ["O", "1a", 0.9636, 0.1155, 0.6073]], "relaxed_in": "r²SCAN", "starting_structure": "a guess, made by putting other elements into another crystal's structure, and relaxing or resizing it with learned potentials", "slab": {"atoms": 66, "thickness_A": 17.8, "surface_cell": {"a": 6.77, "b": 7.35, "gamma": 90.8}}}, "ground_state": {"method": "r²SCAN", "program": "dft", "energy_above_hull_meV_per_atom": 18, "magnetic_order": "none"}, "notes_on_the_results": {"notes": ["As cut, the slab has an electric field inside, from a polar cut or from charge that passes between its sides, and it wasn't relaxed. Another termination of this face needn't have one. Such a field tilts a slab's levels, and makes its energy depend on its thickness. So its figures are unreliable, and none is given as a value.", "The cut breaks 18.1 La–O (2.43 to 2.94 Å) bonds per nm², besides 2.0 La–O (3.30 Å) contacts, for the two new faces together.", "The remaining notes are on the crystal's structure and ground state.", "The crystal lies 18 meV per atom above another structure of this formula, in space group P4_1."], "on_the_method": {"known_error": "None applies, since it gives no value."}}, "run_times": {"this_property": ["The learned potential PET-OMat, first guess at the structure, which DFT may not use (22 atoms): 14 s on 4 vCPUs (Intel Xeon).", "The learned potential PET-OMat, screening and relaxations of candidate slabs, 6 runs (at most 128 atoms): from 2.4 min (1 face) to 8.4 min (13 faces) on 16 vCPUs (AMD EPYC), summing to 27 min.", "r²SCAN single point, 19 runs: from 9 s (22 atoms, 54 k-points) to 8.1 min (132 atoms, 32 k-points, cell with vacuum) on 16 vCPUs, summing to 44 min.", "r²SCAN single point, 5 runs (22 atoms): from 23 s to 26 s (both of those: 36 k-points) on 4 vCPUs (AMD EPYC), summing to 2.0 min.", "r²SCAN single point with band energies (22 atoms, 3×3×3 k-mesh, bands at 1 k-point): 20 s on 4 vCPUs (AMD EPYC).", "HSE06 single point with band energies (22 atoms, 3×3×3 k-mesh, bands at 2 k-points): 38 s on 16 vCPUs (AMD EPYC).", "Together these used 19 vCPU-hours.", "These runs were for 7 cuts of its faces together."]}}